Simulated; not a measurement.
{"material": "Fm-3m TaN(100) on P4/nmm BiOI(001)", "family": "metals on semiconductors and insulators", "design": {"substrate": "BiOI", "film": "TaN Fm-3m", "fit": 1}, "method": "One abrupt interface between two stoichiometric slabs in vacuum, at 0 K, with the film strained to the substrate. Indices are on the axes of each space group's standard setting. Each crystal was relaxed beforehand in r²SCAN+rVV10 in VASP. The learned potential PET-MAD ranked its faces and endings, and with D3 chose the arrangement, and but for magnetic metals and some other magnets set the film's thinning and inner displacements and each slab's far face, which DFT holds as they are. r²SCAN+rVV10 in our DFT code (PAW, 480 eV, dipole correction) relaxed up to 6 Å on each side of the interface, and the same atoms of each slab alone, for up to three pairs of endings. The values are those of the pair with the highest work of separation less the cost of its two cuts, which is the potential's. Band edges are those of the unstrained bulk crystals in HSE06, plus any spin–orbit shift, lined up by the atoms' potentials in each slab's middle, and followed to the interface along any field there. The spin–orbit shifts of BiOI are HSE06's own, on that build. They're how far the whole zone's edges move, against the mean potential, when the coupling is turned on.", "check_against_measurements": {"summary": "The barriers were compared with published measurements on 249 pairs, whatever face was measured and with a pair's two barriers related by its measured gap, and were 0.45 eV off for electrons and 0.53 for holes (root mean square), with the largest misses on wide gaps. Their differences between two substrates under one metal beat predicting none, though for electrons only narrowly without the gaps of over 5 eV, but those between two metals on one substrate didn't: they were 0.44 eV off against 0.38, though 70% of those measured at 0.2 eV or more had the right sign. The works were compared with those of 62 pairs, mostly from liquid drops on ceramics or glass and then raised by 28% (the median by which the solid metals' calculated surface energies exceed their liquids' measured surface tensions), and were 0.76 J/m² too high on average, most of all on nitrides, SiC and diamond, and their differences were worse than predicting none (1.04 against 0.54 J/m²). The dipole is unchecked. Where two metals' barriers were calculated to differ by 0.65 eV or more, the measured difference was typically a third of that, so a ranking of metals is the calculation's, and may not hold in real contacts. The 25 electron barriers that were calculated at 0.6 eV or less, with 1.5 eV or more for holes, were 0.5 eV too low on average. About a fifth of the library was added after this comparison: most of its magnets, ordered alloys and semimetals, every crystal of over 24 atoms, and those with Pr, Nd or a noble gas. Eleven electron barriers with those metals, seven of them Cr's, were then 0.77 eV off, or 0.43 without Cr on BN, which was 2.2 eV too low. Three more were stopped unfinished.", "properties": {"electron barrier": {"bar": "missed, with an error in a change of substrate of 0.63 eV, against a bar of 0.40 and 1.31 for predicting no change", "least_change_taken_as_resolved": "0.65 eV"}, "hole barrier": {"bar": "missed, with an error in a change of substrate of 0.80 eV, against a bar of 0.40 and 1.71 for predicting no change", "least_change_taken_as_resolved": "0.8 eV"}}, "failed": {"a barrier's change between two metals on one substrate": "an error of 0.44 eV, against a bar of 0.40 and 0.38 for predicting no change", "work of separation": "an error in a change of 1.04 J/m², against a bar of 0.45 and 0.54 for predicting no change"}}, "known_limit": "Against measurements of liquid metals on crystals with a gap, this method's works of separation did worse than predicting no change. They are those of ideal, clean faces, and can be many times the measured ones, above all on diamond, SiC and nitrides.", "warnings": ["Nothing tests how far the two crystals would react in time, or whether this interface could be grown. Other faces, endings or oxygen contents can give very different values."], "caution": "Some of these results are doubtful; see the notes after them.", "substrate": {"formula": "BiOI", "space_group": "P4/nmm", "lattice_lengths_A": [3.995, 3.995, 9.234], "face": "(001)", "cells_in_the_ending": 1, "outer_planes_before_relaxing": "I, Bi at 1.8 Å", "on_the_relaxed_bare_face": "each element's outermost atom lies at a depth of 0.0 Å for I, 1.9 Å for Bi and 3.1 Å for O", "hse06_gap_eV": 1.89, "r2scan_rvv10_gap_without_spin_orbit_coupling_eV": 1.91, "spin_orbit_coupling_included": true, "bare_ionisation_energy_eV": 6.88, "bare_electron_affinity_eV": 4.99}, "film": {"formula": "TaN", "space_group": "Fm-3m", "lattice_lengths_A": [4.389, 4.389, 4.389], "face": "(100)", "cells_in_the_ending": 1, "outer_planes_before_relaxing": "TaN, TaN at 2.2 Å", "on_the_relaxed_bare_face": "each element's outermost atom lies at a depth of 0.0 Å for N and 0.4 Å for Ta", "note": "The lattice lengths are the unstrained crystal's, and the bare levels the strained film's.", "bare_work_function_eV": 3.06}, "fit": "8 cells of TaN(100) on 5 of BiOI(001), with [010] along [120], in 79.8 Å² and 156 atoms; the film is strained by +1.8% and +1.8% in the plane and −0.4% along its normal", "values": {"electron_barrier_eV": null, "hole_barrier_eV": null, "work_of_separation_J_per_m2": 0.69, "shortest_distance_across_A": 3.1, "interface_dipole_eV": null}, "standard_errors": {"electron_barrier_eV": null, "hole_barrier_eV": null, "interface_dipole_eV": null}, "definitions": {"electron_barrier_eV": "The substrate's conduction edge less the Fermi level.", "hole_barrier_eV": "The Fermi level less the substrate's valence edge.", "work_of_separation_J_per_m2": "The energy to part the interface into two relaxed slabs, with the film still strained.", "shortest_distance_across_A": "The shortest distance between an atom of the substrate and one of the film.", "interface_dipole_eV": "How far joining raises the film's levels against the substrate's, from where a common vacuum level puts them.", "standard_errors": "Rough allowances for tied endings, a field in a slab, charge in r²SCAN's bands or a semimetal's gap on the k-mesh. They aren't statistical, and leave out the method's own error."}, "search": ["the learned potential PET-MAD, with D3's dispersion, relaxed 32 placings, and has a work of separation of 0.80 J/m² for this one", "BiOI ends, before relaxing and in one cell of its face, in I, Bi at 1.8 Å", "TaN ends, before relaxing and in one cell of its face, in TaN, TaN at 2.2 Å"], "other_endings": [], "bonding": "shortest distance across 3.10 Å (N–I, the film's atom first); contacts within 1.17 times their covalent radii and 0.7 Å of both atoms' shortest: Ta–I 5.0 per nm² at 3.14–3.19 Å", "structure": {"cell_A": [[3.995, 7.99, 0.0], [-7.99, 3.995, 0.0], [0.0, 0.0, 43.2]], "symbols": "I Bi O O Bi I I Bi O O Bi I I Bi O O Bi I I Bi O O Bi I I Bi O O Bi I I Bi O O Bi I I Bi O O Bi I I Bi O O Bi I I Bi O O Bi I I Bi O O Bi I Ta N Ta N Ta N Ta N Ta N Ta N Ta N Ta N Ta N Ta N Ta N Ta N Ta N Ta N Ta N Ta N Ta N Ta N Ta N Ta N Ta N Ta N Ta N Ta N Ta N Ta N Ta N Ta N Ta N Ta N Ta N Ta N Ta N Ta N Ta N Ta N Ta N Ta N Ta N Ta N Ta N Ta N Ta N Ta N Ta N Ta N Ta N Ta N", "substrate_atoms": 60, "positions_from_the_learned_potential_A": [[-2.0, 4.0, 6.81], [-4.0, 5.99, 8.67], [-4.0, 3.99, 9.88], [-2.0, 5.99, 9.88], [-2.0, 3.99, 11.1], [-3.99, 5.99, 12.95], [-2.0, 3.99, 16.05], [-3.99, 5.99, 17.89], [-3.99, 4.0, 19.17], [-2.01, 6.0, 19.16], [-2.0, 4.0, 20.3], [-4.14, 6.02, 22.4], [-2.0, 7.99, 6.81], [-4.0, 9.98, 8.67], [-4.0, 7.99, 9.88], [-2.0, 9.99, 9.88], [-2.0, 7.99, 11.1], [-3.99, 9.99, 12.95], [-2.0, 7.99, 16.05], [-3.99, 9.99, 17.89], [-4.0, 7.98, 19.18], [-1.99, 9.98, 19.16], [-1.99, 7.99, 20.3], [-3.84, 9.92, 22.37], [-5.99, 4.0, 6.81], [-0.0, 1.99, 8.67], [3.99, 7.99, 9.88], [-5.99, 5.99, 9.88], [-5.99, 3.99, 11.1], [0.0, 2.0, 12.95], [-5.99, 3.99, 16.05], [0.0, 2.0, 17.89], [-4.0, 11.97, 19.16], [-6.0, 5.99, 19.17], [-5.99, 3.99, 20.32], [-0.07, 1.83, 22.37], [2.0, 4.0, 6.81], [-0.0, 5.99, 8.67], [-0.0, 3.99, 9.88], [2.0, 5.99, 9.88], [-5.99, 7.99, 11.1], [0.0, 5.99, 12.95], [-5.99, 7.99, 16.05], [0.0, 5.99, 17.89], [-0.0, 3.98, 19.15], [2.01, 5.98, 19.16], [1.99, 3.99, 20.3], [0.02, 6.0, 22.21], [2.0, 7.99, 6.81], [-0.0, 9.98, 8.67], [-0.0, 7.99, 9.88], [-2.0, 2.0, 9.88], [2.0, 7.99, 11.1], [-3.99, 2.0, 12.95], [2.0, 7.99, 16.05], [-3.99, 2.0, 17.89], [0.01, 8.0, 19.16], [-2.0, 2.0, 19.18], [2.0, 7.98, 20.3], [-3.95, 2.14, 22.38], [-1.11, 8.71, 36.05], [-3.11, 9.71, 36.39], [-3.0, 9.76, 34.13], [-1.01, 8.76, 33.91], [-1.13, 8.72, 31.73], [-3.14, 9.72, 31.89], [-2.85, 9.88, 29.67], [-0.83, 8.88, 29.62], [-1.19, 8.84, 27.46], [-3.2, 9.86, 27.47], [-2.94, 9.91, 25.38], [-0.98, 8.85, 25.24], [-3.11, 4.71, 36.05], [-5.1, 5.72, 36.39], [-5.0, 5.76, 34.13], [-3.0, 4.77, 33.91], [-3.12, 4.73, 31.73], [-5.14, 5.72, 31.89], [-4.85, 5.88, 29.66], [-2.82, 4.88, 29.62], [-3.18, 4.82, 27.46], [-5.19, 5.87, 27.48], [-4.83, 5.86, 25.38], [-2.91, 4.82, 25.28], [-0.11, 5.71, 36.05], [-2.11, 6.71, 36.39], [-2.01, 6.76, 34.13], [-0.01, 5.77, 33.91], [-0.13, 5.72, 31.73], [-2.14, 6.72, 31.89], [-2.13, 7.01, 29.67], [-0.14, 6.05, 29.64], [0.05, 5.73, 27.51], [-1.93, 6.69, 27.51], [-2.07, 6.98, 25.46], [-0.08, 5.93, 25.34], [2.88, 6.71, 36.05], [0.89, 7.71, 36.39], [0.99, 7.76, 34.13], [2.99, 6.76, 33.91], [2.87, 6.72, 31.73], [0.86, 7.72, 31.89], [1.14, 7.88, 29.67], [3.18, 6.88, 29.63], [2.82, 6.85, 27.48], [0.77, 7.85, 27.51], [1.06, 7.82, 25.47], [3.03, 6.93, 25.3], [-2.11, 1.72, 36.05], [-4.11, 2.72, 36.39], [-4.0, 2.76, 34.13], [-2.01, 1.77, 33.91], [-2.13, 1.73, 31.73], [-4.14, 2.73, 31.89], [-4.12, 3.01, 29.67], [-2.14, 2.05, 29.63], [-1.95, 1.72, 27.48], [-3.93, 2.71, 27.48], [-4.12, 2.88, 25.37], [-2.05, 1.9, 25.31], [0.89, 2.72, 36.05], [-1.11, 3.72, 36.39], [-1.01, 3.76, 34.13], [0.99, 2.77, 33.91], [0.87, 2.73, 31.73], [-1.14, 3.73, 31.89], [-0.86, 3.88, 29.67], [1.17, 2.88, 29.62], [0.84, 2.84, 27.46], [-1.21, 3.84, 27.51], [-0.91, 3.89, 25.46], [1.12, 2.93, 25.25], [-4.11, 7.71, 36.05], [1.89, 4.72, 36.39], [1.99, 4.76, 34.13], [-4.0, 7.76, 33.91], [-4.12, 7.72, 31.73], [1.85, 4.72, 31.89], [1.88, 5.01, 29.67], [-4.14, 8.04, 29.62], [-3.94, 7.73, 27.47], [2.08, 4.72, 27.5], [1.89, 4.94, 25.45], [-4.06, 7.96, 25.29], [-6.1, 3.72, 36.05], [-0.11, 0.72, 36.39], [-0.01, 0.77, 34.13], [-6.0, 3.77, 33.91], [-6.12, 3.73, 31.73], [-0.14, 0.73, 31.89], [-0.11, 1.01, 29.66], [-6.13, 4.04, 29.59], [-5.95, 3.76, 27.4], [0.06, 0.72, 27.47], [-0.02, 1.09, 25.38], [-6.04, 3.97, 25.16]], "relaxed_positions_A": [[-2.0, 4.0, 6.81], [-4.0, 5.99, 8.67], [-4.0, 3.99, 9.88], [-2.0, 5.99, 9.88], [-2.0, 3.99, 11.1], [-3.99, 5.99, 12.95], [-2.0, 3.99, 16.05], [-3.99, 5.99, 17.89], [-4.0, 4.01, 19.14], [-2.01, 5.99, 19.13], [-2.0, 4.01, 20.3], [-4.11, 6.02, 22.39], [-2.0, 7.99, 6.81], [-4.0, 9.98, 8.67], [-4.0, 7.99, 9.88], [-2.0, 9.99, 9.88], [-2.0, 7.99, 11.1], [-3.99, 9.99, 12.95], [-2.0, 7.99, 16.05], [-3.99, 9.99, 17.89], [-3.99, 7.98, 19.14], [-1.99, 9.98, 19.15], [-1.99, 8.0, 20.31], [-3.87, 9.92, 22.36], [-5.99, 4.0, 6.81], [-0.0, 1.99, 8.67], [3.99, 7.99, 9.88], [-5.99, 5.99, 9.88], [-5.99, 3.99, 11.1], [0.0, 2.0, 12.95], [-5.99, 3.99, 16.05], [0.0, 2.0, 17.89], [-3.99, 11.98, 19.13], [-6.0, 6.0, 19.14], [-5.99, 3.99, 20.33], [-0.08, 1.87, 22.3], [2.0, 4.0, 6.81], [-0.0, 5.99, 8.67], [-0.0, 3.99, 9.88], [2.0, 5.99, 9.88], [-5.99, 7.99, 11.1], [0.0, 5.99, 12.95], [-5.99, 7.99, 16.05], [0.0, 5.99, 17.89], [0.01, 3.99, 19.14], [2.02, 5.98, 19.13], [2.0, 3.99, 20.3], [0.03, 6.01, 22.13], [2.0, 7.99, 6.81], [-0.0, 9.98, 8.67], [-0.0, 7.99, 9.88], [-2.0, 2.0, 9.88], [2.0, 7.99, 11.1], [-3.99, 2.0, 12.95], [2.0, 7.99, 16.05], [-3.99, 2.0, 17.89], [-0.0, 8.0, 19.13], [-2.0, 2.01, 19.14], [2.0, 7.98, 20.29], [-3.95, 2.13, 22.28], [-1.12, 8.8, 36.04], [-3.12, 9.81, 36.38], [-3.02, 9.85, 34.12], [-1.02, 8.86, 33.9], [-1.14, 8.82, 31.72], [-3.15, 9.81, 31.88], [-2.97, 9.72, 29.67], [-0.86, 8.98, 29.55], [-1.19, 8.84, 27.39], [-3.14, 10.04, 27.46], [-2.97, 9.93, 25.36], [-1.01, 8.88, 25.11], [-3.12, 4.81, 36.04], [-5.12, 5.81, 36.38], [-5.01, 5.86, 34.12], [-3.02, 4.86, 33.9], [-3.14, 4.82, 31.72], [-5.15, 5.82, 31.88], [-4.99, 5.68, 29.66], [-2.84, 4.98, 29.64], [-3.22, 4.8, 27.53], [-5.07, 6.04, 27.47], [-5.05, 5.75, 25.38], [-3.02, 4.86, 25.37], [-0.13, 5.81, 36.04], [-2.12, 6.81, 36.38], [-2.02, 6.86, 34.12], [-0.02, 5.86, 33.9], [-0.14, 5.82, 31.72], [-2.15, 6.82, 31.88], [-2.07, 7.08, 29.68], [-0.08, 6.11, 29.59], [0.0, 5.78, 27.45], [-2.01, 6.68, 27.51], [-2.0, 7.03, 25.47], [-0.12, 5.92, 25.22], [2.87, 6.81, 36.04], [0.88, 7.81, 36.38], [0.98, 7.85, 34.12], [2.97, 6.86, 33.9], [2.85, 6.82, 31.72], [0.84, 7.82, 31.88], [1.1, 7.98, 29.7], [2.98, 6.66, 29.63], [2.84, 7.01, 27.51], [0.76, 7.86, 27.53], [0.95, 7.86, 25.47], [2.94, 6.89, 25.35], [-2.12, 1.81, 36.04], [-4.12, 2.82, 36.38], [-4.02, 2.86, 34.12], [-2.02, 1.87, 33.9], [-2.14, 1.83, 31.72], [-4.15, 2.82, 31.88], [-4.09, 3.08, 29.65], [-2.09, 2.12, 29.62], [-2.0, 1.73, 27.49], [-3.99, 2.73, 27.47], [-4.18, 2.89, 25.37], [-2.07, 1.9, 25.32], [0.87, 2.81, 36.04], [-1.12, 3.81, 36.38], [-1.02, 3.86, 34.12], [0.98, 2.87, 33.9], [0.86, 2.83, 31.72], [-1.15, 3.82, 31.88], [-0.85, 3.98, 29.68], [1.0, 2.67, 29.56], [0.89, 2.9, 27.38], [-1.21, 3.84, 27.52], [-0.92, 3.88, 25.47], [1.1, 2.97, 25.1], [-4.12, 7.81, 36.04], [1.87, 4.81, 36.38], [1.98, 4.86, 34.12], [-4.02, 7.86, 33.9], [-4.14, 7.82, 31.72], [1.84, 4.82, 31.88], [1.73, 4.8, 29.65], [-4.24, 7.81, 29.65], [-3.86, 7.94, 27.54], [2.1, 4.86, 27.5], [1.81, 4.91, 25.46], [-4.02, 7.9, 25.39], [-6.12, 3.81, 36.04], [-0.12, 0.82, 36.38], [-0.02, 0.86, 34.12], [-6.01, 3.86, 33.9], [-6.13, 3.82, 31.72], [-0.16, 0.83, 31.88], [-0.23, 0.82, 29.66], [-6.23, 3.82, 29.52], [-5.94, 3.92, 27.31], [0.06, 0.85, 27.46], [0.02, 1.11, 25.36], [-6.14, 3.91, 25.02]], "largest_force_eV_per_A": 0.069}, "notes_on_the_results": {"warnings": ["The Fermi level has reached r²SCAN's own conduction band, whose carriers hold it back, so the barriers are less sure. The edges are read just behind the relaxed atoms.", "In the joined cell, through much of the slab of TaN, some distances between neighbours have changed by about 0.3 Å beyond any strain, so it may no longer have the structure that is named.", "The comparison with measurements had no search of the whole zone, and took every spin–orbit shift from r²SCAN, so it doesn't test how the edges of BiOI are found here."], "why_null": "Values of electron_barrier_eV, hole_barrier_eV and interface_dipole_eV that aren't known to be sound are left out."}, "run_times": ["structure search with the learned potential PET-MAD and D3 (156 atoms): 388 s on 16 vCPUs (AMD EPYC).", "r²SCAN+rVV10 potentials and edges of a bulk crystal in our DFT code (6 atoms): 7 s on 16 vCPUs (AMD EPYC).", "HSE06 band edges of a bulk crystal in our DFT code (6 atoms): 9 s on 16 vCPUs (Intel Xeon).", "r²SCAN+rVV10 relaxation of a slab in our DFT code, 4 runs (60 to 156 atoms): 15 to 1,559 s each on 16 vCPUs (AMD EPYC).", "r²SCAN+rVV10 single point of a slab in our DFT code, 3 runs (60 to 156 atoms): 27 to 408 s each on 16 vCPUs (AMD EPYC).", "HSE06 band edges of BiOI, at listed points and over the zone, in our DFT code (6 atoms): 17 s on 16 vCPUs (Intel Xeon).", "HSE06 band edges of BiOI over the zone, without and with spin–orbit coupling, each started from r²SCAN, in our DFT code (6 atoms): 41 s on 16 vCPUs (Intel Xeon)."]}